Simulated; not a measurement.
{"what": "One Ar atom of 15 eV hits a free monolayer of h-BN, along the normal, as an ion from a plasma would", "aimed_at": "point 1 of an evenly scattered sequence", "series": "Other records change one of the energy, the projectile, the angle, the aim and the surface.", "method": "Born–Oppenheimer dynamics on r²SCAN forces from plane-wave PAW DFT in VASP, at a cutoff of 400 eV, with the PAW files B_GW, N_GW_new and Ar_GW, the Γ point, Gaussian smearing of 0.08 eV and no dipole correction. Our script moved the atoms by velocity Verlet, with a varying time step. The slab was relaxed in r²SCAN, to forces of 0.01 eV/Å, and starts at rest, with no thermal or zero-point motion. The Ar arrives as a neutral atom with 15 eV far from the surface, and stands for an ion that has been neutralised on its way in. Atoms over 8.1 Å to the side of the first contact have a weak friction, which takes up what would have spread sideways, unless the projectile has touched them or they're off their sites. Spin-polarised states are tried as atoms come loose. They're also tried every 70 steps while a bond is broken. If a trial's state is lower, and the atom or group that gains the moment is loose, that gets the difference back as motion, having been pulled back by too high a state. Otherwise the difference is lost. Whatever comes clear of the slab is taken out of the cell, and its energy is corrected for the rest of its way by calculating it and the slab apart. The run ends 60 fs after the last atom had 1 eV or was on its way out, or at a limit of time or steps. It goes on for up to 510 fs after the hardest collision while a halogen, or a projectile heavier than He, is driven in and most of the energy is potential, since it may then rebound. If a bond has changed, or the slab has gained or lost an atom, it's then relaxed with its back held, which is a sudden quench.", "surface": "The sheet has the bulk crystal's lattice, and hangs free. The cell is B₇₅N₇₅, over 406 Å², and 0.0 Å thick.", "known_errors": "This is one trajectory, and no yield or mean. The first collision changes smoothly with the aim and the energy, but what leaves and what damage stays can change wholly with a shift of a few tenths of an Å, as a real surface's vibrations would bring. The surface is undamaged, where one under a plasma is soon disordered. The electrons stay in their ground state, so an ion's neutralisation energy and any heating of the electrons are left out. The usual cells' sizes and frictions were tested with the learned potential NEP89 and a ZBL repulsion, on 780 impacts of Ar at 25 to 75 eV on 13 surfaces, against cells of about 800 to 1,500 atoms, which for the amorphous ones were wider but no deeper. The projectile's fate was the same in 97%, and the energy that it kept differed by a mean 0.4% of the impact's. Where either cell lost an atom off its top, both lost as many in about 70%. The counts of broken bonds differed by 28% of their mean. The sheet has no substrate, which would stiffen it, and could catch or send back what passes through. This sort of impact hasn't been checked against measurements.", "depths": "Depths count down from the host's top, which is the highest atom of its own elements in the slab at rest, outside any loose molecule, and are negative above that. Bonds are judged by distance.", "first_atoms_near_the_line_of_flight_in_r²SCAN": [{"atom": "B", "depth_Å": 0.0, "off_the_line_by_Å": 0.71, "bonded_to": "3 N", "its_shortest_bond_Å": 1.44, "Bader_charge_e": 2.21}, {"atom": "N", "depth_Å": 0.0, "off_the_line_by_Å": 0.73, "bonded_to": "3 B", "its_shortest_bond_Å": 1.44, "Bader_charge_e": -2.22}, {"atom": "N", "depth_Å": 0.0, "off_the_line_by_Å": 1.88, "bonded_to": "3 B", "its_shortest_bond_Å": 1.44, "Bader_charge_e": -2.22}, {"atom": "B", "depth_Å": 0.0, "off_the_line_by_Å": 1.89, "bonded_to": "3 N", "its_shortest_bond_Å": 1.44, "Bader_charge_e": 2.22}], "outcome_in_r²SCAN": "The Ar is reflected, and keeps 1.21 eV (8.0% of its energy). Nothing else leaves within 182 fs. No bond is left broken or new.", "the_trajectory_in_r²SCAN": {"fs": 182, "steps": 83, "the_projectile's_greatest_depth_Å": -1.1, "its_closest_approaches_Å": {"B": 1.66, "N": 1.95}, "what_came_clear": [{"what": "Ar", "through": "the top", "clear_after_fs": 122, "kinetic_energy_far_away_eV": 1.21, "degrees_from_the_normal": 10, "turned_by_degrees": 170, "cost_of_the_rest_of_its_way_when_taken_out_eV": 0.03}], "greatest_kinetic_energy_of_one_of_the_slab's_atoms_eV": {"B": {"in_the_trajectory": 1.48, "from_a_head-on_collision_of_two_free_atoms": 10.06}, "N": {"in_the_trajectory": 4.02, "from_a_head-on_collision_of_two_free_atoms": 11.53}}, "where_the_energy_is_at_the_end_eV": {"the_motion_of_all_that_left": 1.21, "the_motion_of_all_that_stayed": 7.04, "potential_energy": 6.11, "taken_up_by_friction": 0.71, "lost_by_the_total's_error": -0.07}, "some_steps": {"columns": ["fs", "the projectile's depth, Å", "its kinetic energy, eV", "its nearest atom, Å", "the slab's kinetic energy, eV", "the potential energy, eV"], "rows": [[1.3, -3.44, 15.03, "B 3.51", 0.0, -0.03], [8.9, -2.79, 14.85, "B 2.88", 0.0, 0.15], [16.6, -2.15, 13.23, "B 2.28", 0.07, 1.69], [26.4, -1.48, 5.73, "B 1.75", 2.37, 6.89], [28.2, -1.39, 4.23, "B 1.70", 3.39, 7.36], [65.7, -1.34, 0.67, "B 2.95", 8.23, 6.04], [95.3, -1.93, 1.13, "N 2.84", 6.35, 7.43], [122.4, -2.58, 1.23, "B 3.91", 7.54, 6.04], [164.3, null, null, null, 8.02, 5.38]]}}, "the_hardest_collision": {"about": "The step with the greatest force on the projectile, before anything had left. Its potential energy counts from the slab at rest and the projectile far away, and is a single point in each method on r²SCAN's structures.", "fs": 28.2, "depth_Å": -1.39, "nearest_atom": "B", "distance_Å": 1.7, "r²SCAN_force_eV_per_Å": 16.9, "the_projectile's_kinetic_energy_eV": 4.23, "potential_energy_eV": {"r²SCAN": 7.36, "r²SCAN+rVV10": 7.22, "PBEsol": 6.77, "RPBE": 7.71}, "the_methods'_spread": "0.94 eV, which is 6% of the impact's energy"}, "starting_structure": {"about": "36 atoms at and beneath the first contact, relaxed in r²SCAN. All places are in Cartesian Å, with x and y from the aim, and z from the host's top. The line of flight crosses x = y = 0 at z = 2.00.", "cell": [[18.754, -10.828, 0.0], [0.0, 21.655, 0.0], [0.0, 0.0, 14.0]], "r²SCAN_gap_on_these_k-points_eV": 5.44, "atoms": ["B 0.60 0.39 0.00", "N -0.65 -0.33 0.00", "N 1.85 -0.33 0.00", "B -0.65 -1.77 0.00", "N 0.60 1.84 0.00", "B -1.90 0.39 0.00", "B 1.85 -1.77 0.00", "N 0.60 -2.50 0.00", "B -0.65 2.56 0.00", "N -1.90 1.84 0.00", "B 3.10 0.39 0.00", "N -1.90 -2.50 0.00", "B 1.85 2.56 0.00", "N -3.15 -0.33 0.00", "N 3.10 1.84 0.00", "B -3.15 -1.77 0.00", "N 3.10 -2.50 0.00", "B 0.60 -3.94 0.00", "N -0.65 4.00 0.00", "B -3.15 2.56 0.00", "N 4.35 -0.33 0.00", "B -1.90 -3.94 0.00", "N 1.85 4.00 0.00", "B -4.40 0.39 0.00", "B 4.35 -1.77 0.00", "N -0.65 -4.66 0.00", "B 0.60 4.72 0.00", "N -4.40 1.84 0.00", "B 3.10 -3.94 0.00", "N 1.85 -4.66 0.00", "B 4.35 2.56 0.00", "N -4.40 -2.50 0.00", "B -1.90 4.72 0.00", "N -3.15 4.00 0.00", "B 5.60 0.39 0.00", "N -3.15 -4.66 0.00"]}, "run_times": ["r²SCAN relaxation in VASP (150 atoms): 1,069 s on 32 vCPUs (AMD EPYC).", "single points of a free atom or molecule in VASP, in several spin states (r²SCAN) (1 atoms): 32 s on 16 vCPUs (AMD EPYC).", "a leg of a r²SCAN trajectory in VASP (151 atoms): 6,526 s on 32 vCPUs (Intel Xeon).", "single points in VASP (r²SCAN, r²SCAN+rVV10, PBEsol, RPBE), 2 runs (150 to 151 atoms): 279 to 364 s each on 32 vCPUs (Intel Xeon).", "single points of a free atom or molecule in VASP, in several spin states (r²SCAN, r²SCAN+rVV10, PBEsol, RPBE) (1 atoms): 54 s on 16 vCPUs (AMD EPYC).", "r²SCAN single point in VASP, with Bader's charges by critic2 (150 atoms): 297 s on 32 vCPUs (Intel Xeon)."]}